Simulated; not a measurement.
{"series": "Wet etching by OH⁻, with 3 further water molecules: Ge–OGeH₃, with OH or Cl on the centre", "what_changes": "the number of Cl groups on the centre", "about": "These values are gathered from the members' own records, and the series may have further members that aren't given here. A pair of members is compared in the methods that have both. The methods disagree on it if two put it in opposite orders, each by more than any stated margin, and it's otherwise too close to tell if one is within that margin. Signs are counted likewise. A percentage is null where the mean size is within the margin. Agreement between methods doesn't show that they're right.", "quantities": [{"quantity": "the free-energy barrier at 25 °C, in kJ/mol, as the largest rise from the separate reactants, their complex or an intermediate", "methods_and_checks": ["Each cluster is a free molecule, whose name gives the bond that breaks after a dash, or as atoms 1 and 2 of its SMILES, and one step's rate isn't a film's etch rate. The functionals' values are def2-TZVPD single points by PySCF 2.15.1, in SMD water unless another continuum is named, on B3LYP-D4's structures, which a learned potential proposed, and with B3LYP-D4's vibrations. Any CCSD(T) is Psi4 1.11's DLPNO, with MP2's correction to the basis limit and ωB97M-V's solvation. The separate reactants are the cluster alone, and the etchant with its waters, each at 1 mol/L but for water, which is pure. Every method's barrier is along the path whose top is the lowest found by ωB97M-V, though it may start from a minimum beside that path, and every method's highest free energy is on that same path, which needn't be the lowest by the other methods. These calculations missed their check against measurements. ωB97M-V's barriers are 13 kJ/mol (17%) off on average for molecules in water, and order 49 of 53 clearly different pairs rightly, but its differences are about as far off as the measured ones are large. Against films' etch rates it's 27 kJ/mol (30%) off for Si, Ge and their compounds, and 44 (54%) too low for metals' oxides. It orders only 24 of 35 clear pairs of films rightly, and wrongly makes nitride faster than silica in dilute HF, and Ge slower than Si in H₂O₂.", "Water's own path also runs in such a bath, so a barrier above water's doesn't mean that this etchant slows the step."], "members": [{"member": "Ge(OH)₃–OGeH₃", "note": "Associative.", "ωB97M-V": 39.2, "PBE0-D3(BJ)": 38.9, "r²SCAN-D4": 32.1, "LC-ωPBE-D3(BJ)": 37.5, "ωB97M-V in C-PCM": 36.0}, {"member": "GeCl(OH)₂–OGeH₃", "note": "Associative.", "ωB97M-V": 60.6, "PBE0-D3(BJ)": 56.4, "r²SCAN-D4": 56.1, "LC-ωPBE-D3(BJ)": 58.4, "ωB97M-V in C-PCM": 64.6}, {"member": "GeCl₂(OH)–OGeH₃", "note": "Associative.", "ωB97M-V": 57.5, "PBE0-D3(BJ)": 55.3, "r²SCAN-D4": 40.2, "LC-ωPBE-D3(BJ)": 58.5, "ωB97M-V in C-PCM": 53.0}, {"member": "GeCl₃–OGeH₃", "note": "Associative.", "ωB97M-V": 48.7, "PBE0-D3(BJ)": 49.5, "r²SCAN-D4": 44.5, "LC-ωPBE-D3(BJ)": 50.1, "ωB97M-V in C-PCM": 45.1}], "agreement": {"margin": 4.0, "all methods": {"on_each_member's_sign": {"agree": 4, "disagree": 0}, "on_each_pair's_order": {"agree": 4, "disagree": 1, "too_close_to_tell": 1}}, "PBE0-D3(BJ) against ωB97M-V": {"on_each_member's_sign": {"agree": 4, "disagree": 0}, "on_each_pair's_order": {"agree": 5, "disagree": 0, "too_close_to_tell": 1}, "mean_difference": -1.48, "mean_absolute_difference_as_percent_of_the_mean_size": 3.6, "mean_absolute_difference_in_changes_between_members_as_percent_of_their_mean_size": 23.2}, "r²SCAN-D4 against ωB97M-V": {"on_each_member's_sign": {"agree": 4, "disagree": 0}, "on_each_pair's_order": {"agree": 4, "disagree": 1, "too_close_to_tell": 1}, "mean_difference": -8.28, "mean_absolute_difference_as_percent_of_the_mean_size": 16.1, "mean_absolute_difference_in_changes_between_members_as_percent_of_their_mean_size": 57.4}, "LC-ωPBE-D3(BJ) against ωB97M-V": {"on_each_member's_sign": {"agree": 4, "disagree": 0}, "on_each_pair's_order": {"agree": 5, "disagree": 0, "too_close_to_tell": 1}, "mean_difference": -0.375, "mean_absolute_difference_as_percent_of_the_mean_size": 3.1, "mean_absolute_difference_in_changes_between_members_as_percent_of_their_mean_size": 18.5}, "ωB97M-V in C-PCM against ωB97M-V": {"on_each_member's_sign": {"agree": 4, "disagree": 0}, "on_each_pair's_order": {"agree": 5, "disagree": 0, "too_close_to_tell": 1}, "mean_difference": -1.83, "mean_absolute_difference_as_percent_of_the_mean_size": 7.4, "mean_absolute_difference_in_changes_between_members_as_percent_of_their_mean_size": 35.5}}}, {"quantity": "the path's highest free energy above the separate reactants at 25 °C, in kJ/mol", "methods_and_checks": ["Each cluster is a free molecule, whose name gives the bond that breaks after a dash, or as atoms 1 and 2 of its SMILES, and one step's rate isn't a film's etch rate. The functionals' values are def2-TZVPD single points by PySCF 2.15.1, in SMD water unless another continuum is named, on B3LYP-D4's structures, which a learned potential proposed, and with B3LYP-D4's vibrations. Any CCSD(T) is Psi4 1.11's DLPNO, with MP2's correction to the basis limit and ωB97M-V's solvation. The separate reactants are the cluster alone, and the etchant with its waters, each at 1 mol/L but for water, which is pure. Every method's barrier is along the path whose top is the lowest found by ωB97M-V, though it may start from a minimum beside that path, and every method's highest free energy is on that same path, which needn't be the lowest by the other methods. These calculations missed their check against measurements. ωB97M-V's barriers are 13 kJ/mol (17%) off on average for molecules in water, and order 49 of 53 clearly different pairs rightly, but its differences are about as far off as the measured ones are large. Against films' etch rates it's 27 kJ/mol (30%) off for Si, Ge and their compounds, and 44 (54%) too low for metals' oxides. It orders only 24 of 35 clear pairs of films rightly, and wrongly makes nitride faster than silica in dilute HF, and Ge slower than Si in H₂O₂.", "Water's own path also runs in such a bath, so a barrier above water's doesn't mean that this etchant slows the step."], "members": [{"member": "Ge(OH)₃–OGeH₃", "ωB97M-V": 28.3, "PBE0-D3(BJ)": 30.0, "r²SCAN-D4": 16.5, "LC-ωPBE-D3(BJ)": 37.0, "ωB97M-V in C-PCM": 15.4}, {"member": "GeCl(OH)₂–OGeH₃", "ωB97M-V": 18.1, "PBE0-D3(BJ)": 18.1, "r²SCAN-D4": 7.8, "LC-ωPBE-D3(BJ)": 23.7, "ωB97M-V in C-PCM": 6.8}, {"member": "GeCl₂(OH)–OGeH₃", "ωB97M-V": 15.0, "PBE0-D3(BJ)": 15.7, "r²SCAN-D4": 4.0, "LC-ωPBE-D3(BJ)": 22.8, "ωB97M-V in C-PCM": -1.7}, {"member": "GeCl₃–OGeH₃", "ωB97M-V": 43.7, "PBE0-D3(BJ)": 49.5, "r²SCAN-D4": 44.5, "LC-ωPBE-D3(BJ)": 49.2, "ωB97M-V in C-PCM": 45.1}], "agreement": {"margin": 4.0, "all methods": {"on_each_member's_sign": {"agree": 3, "disagree": 0, "too_close_to_tell": 1}, "on_each_pair's_order": {"agree": 5, "disagree": 0, "too_close_to_tell": 1}}, "PBE0-D3(BJ) against ωB97M-V": {"on_each_member's_sign": {"agree": 4, "disagree": 0}, "on_each_pair's_order": {"agree": 5, "disagree": 0, "too_close_to_tell": 1}, "mean_difference": 2.05, "mean_absolute_difference_as_percent_of_the_mean_size": 7.8, "mean_absolute_difference_in_changes_between_members_as_percent_of_their_mean_size": 19.1}, "r²SCAN-D4 against ωB97M-V": {"on_each_member's_sign": {"agree": 3, "disagree": 0, "too_close_to_tell": 1}, "on_each_pair's_order": {"agree": 5, "disagree": 0, "too_close_to_tell": 1}, "mean_difference": -8.08, "mean_absolute_difference_as_percent_of_the_mean_size": 32.3, "mean_absolute_difference_in_changes_between_members_as_percent_of_their_mean_size": 40.0}, "LC-ωPBE-D3(BJ) against ωB97M-V": {"on_each_member's_sign": {"agree": 4, "disagree": 0}, "on_each_pair's_order": {"agree": 5, "disagree": 0, "too_close_to_tell": 1}, "mean_difference": 6.9, "mean_absolute_difference_as_percent_of_the_mean_size": 26.3, "mean_absolute_difference_in_changes_between_members_as_percent_of_their_mean_size": 12.3}, "ωB97M-V in C-PCM against ωB97M-V": {"on_each_member's_sign": {"agree": 3, "disagree": 0, "too_close_to_tell": 1}, "on_each_pair's_order": {"agree": 5, "disagree": 0, "too_close_to_tell": 1}, "mean_difference": -9.88, "mean_absolute_difference_as_percent_of_the_mean_size": 40.2, "mean_absolute_difference_in_changes_between_members_as_percent_of_their_mean_size": 58.0}}}]}